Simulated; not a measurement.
{"subject": "Diffusion of O in place of N, with one N vacancy, along the (11-21) twin boundary of TaN (WC type)", "series": ["Vacancies, alone or with a guest, diffusing along the (11-21) twin boundary of TaN (WC type), in which the moving element changes", "Diffusion of O in place of N, with one N vacancy, along grain boundaries of TaN (WC type), in which the boundary changes"], "method": "Plane-wave PAW r²SCAN, at a cutoff of 540 eV, with no spin–orbit coupling, zero-point energy, tunnelling or entropy. The periodic cell has 176 sites and one defect, 8.2 Å from its images. Its size is fixed, as are the atoms at its second boundary, 14.7 Å away. The perfect crystal's cell has 128 sites, and meshes that are about as dense. The perfect crystal's lowest form was also relaxed in r²SCAN in a cell of 432 sites. That changes its lowest energy by -0.14 eV in r²SCAN, and the segregation energies count from there. PBEsol and RPBE take r²SCAN's change. The perfect crystal's barriers are still the smaller cell's. A learned potential proposed the defect's forms and the hops between them, some of several atoms at once, within about 4.5 Å of the boundary. An optimiser of ours then relaxed on r²SCAN's forces the forms that might be lowest, and the forms and saddles of the lowest routes, aiming at 0.03 eV/Å, on 6 k-points and with a Gaussian smearing of 0.25 eV. Those runs had no spin. It passed by those of the host's hops that the potential, corrected by the case's DFT results, put about 0.3 eV or more under their route's top. For some lesser hop it found only a path that stays under the route's top, and no saddle. Hops in which atoms pass from site to site in a ring round the cell were left out. Each relaxed hop was traced from end to end, in steps that move no atom by more than about 1 Å, so a short one may have no points but its ends and its top. No frequencies were calculated. Each energy is a single point on 31 k-points, with a search for lower electronic states, extrapolated from a smearing of 0.15 eV. There the program solves a few k-points and interpolates to the rest, and the search's trials take a coarser mesh. The other methods are such single points on r²SCAN's deciding structures, on 31 k-points, scaled to their own volume of TaN: PBEsol (510 eV, lengths × 0.9954) and RPBE (510 eV, lengths × 1.0098). Lengths, charges and moments are r²SCAN's. A route is a chain of hops that carries O on without end, at least partly along the named direction, and its migration barrier is its highest point over that defect's lowest form. A guest and its vacancy or extra atom travel together, within about half the cell's width, so routes on which they part are left out. Of the host's atoms only N was sent from site to site, so forms and routes with antisites weren't sought, though any that turned up count. They could raise or lower the barrier. Each migration barrier counts from the lowest state in its own cell, so where the boundary binds the mover it can have a higher one than the crystal and still carry more.", "known_errors": "In random cases without a gap, a second search, twice as hard and on another potential, changed the easiest direction's value by 0.03 eV on average (2% of the mean value), and by over 0.1 eV in 4 of 32, and the other direction's by 0.02 eV on average (1% of the mean value), and by over 0.1 eV in 3 of 32. In tests, mostly of metals' grain boundaries, a new search in a cell of about twice the area changed the easiest direction's value by 0.15 eV on average (8% of the mean value), and by over 0.1 eV in 7 of 12, and the other direction's by 0.13 eV on average (6% of the mean value), and by over 0.1 eV in 3 of 11. One ordered boundary or interface at 0 K isn't a real one, which is more disordered and has many routes. ", "lab_check": "Too few measurements could be compared to pass or fail our migration barriers in conducting compounds. The mean error of r²SCAN was 1.56 eV for 3 loosely measured activation energies of guests in films of TiN (205% of their size, with all of ours too high). Such measurements disagree widely, and a film may have open gaps between its grains.", "clean_boundary": {"method": "r²SCAN", "crystal": "WC type", "disorientation_deg": 78.97, "energy_J_m2": 2.446, "excess_volume_A": 0.28, "roomiest_hole_radius_A": 1.85, "roomiest_hole_radius_in_the_bulk_A": 1.84, "repeat_in_coincidence_cells": 1, "found_by": "A search of 649 trials on interatomic potentials, ranked by the learned PET-MAD, varied the grains' slide, the boundary's number of atoms and its repeat, at the crystal's composition. r²SCAN relaxed the lowest candidates, and this is the lowest of those that ended soundly, or the simplest that ties with it."}, "in_the_perfect_crystal": [{"defect": "O in place of N, with one N vacancy", "searched": {"PET-MAD": {"starts": 41, "forms": 11, "paths": 71}, "r²SCAN": {"forms": 9, "paths": 2, "further_tops_looked_at": 2}}, "forms": [{"form": "A", "O": {"neighbours_A": {"Ta": [2.23, 2.23, 2.23, 2.27, 2.27, 2.27]}, "next_atom_beyond_those_A": 2.86, "Voronoi_volume_A3": 11.0, "from_the_nearest_N_site_A": 0.03, "Bader_charge_e": -1.34, "moment_muB": 0.0}, "emptiest_N_site_before_it_was_emptied": {"neighbours_A": {"Ta": [2.23, 2.23, 2.23, 2.23, 2.23, 2.23]}, "next_atom_beyond_those_A": 2.88, "Voronoi_volume_A3": 10.8}, "nearest_atom_to_that_site_now_A": 2.23, "O_to_that_A": 2.91, "over_the_lowest_form_eV": {"r²SCAN": 0.0}}, {"form": "B", "O": {"neighbours_A": {"Ta": [2.24, 2.24, 2.25, 2.25, 2.26, 2.27]}, "next_atom_beyond_those_A": 2.87, "Voronoi_volume_A3": 11.0, "from_the_nearest_N_site_A": 0.01, "Bader_charge_e": -1.33, "moment_muB": 0.01}, "emptiest_N_site_before_it_was_emptied": {"neighbours_A": {"Ta": [2.23, 2.23, 2.23, 2.23, 2.23, 2.23]}, "next_atom_beyond_those_A": 2.88, "Voronoi_volume_A3": 10.8}, "nearest_atom_to_that_site_now_A": 2.21, "O_to_that_A": 4.13, "over_the_lowest_form_eV": {"r²SCAN": 0.02}}, {"form": "C", "O": {"neighbours_A": {"Ta": [2.24, 2.24, 2.25, 2.25, 2.26, 2.26]}, "next_atom_beyond_those_A": 2.89, "Voronoi_volume_A3": 11.2, "from_the_nearest_N_site_A": 0.01, "Bader_charge_e": -1.34, "moment_muB": 0.01}, "emptiest_N_site_before_it_was_emptied": {"neighbours_A": {"Ta": [2.23, 2.23, 2.23, 2.23, 2.23, 2.23]}, "next_atom_beyond_those_A": 2.88, "Voronoi_volume_A3": 10.8}, "nearest_atom_to_that_site_now_A": 2.23, "O_to_that_A": 2.95, "over_the_lowest_form_eV": {"r²SCAN": 0.07}}], "main_hops": [{"hop": 1, "between_forms": ["C", "C"], "atoms_that_move_A": [["O", 2.96]], "O_at_the_top": {"neighbours_A": {"Ta": [2.01, 2.01, 2.38, 2.39, 2.39, 2.39], "N": [2.24]}, "next_atom_beyond_those_A": 3.0, "Voronoi_volume_A3": 11.5, "Bader_charge_e": -1.39}, "top_over_its_two_ends_eV": {"r²SCAN": [3.2, 3.2]}, "top_over_the_lowest_form_eV": {"r²SCAN": 3.27}}, {"hop": 2, "between_forms": ["C", "C"], "atoms_that_move_A": [["N", 2.91]], "N_at_the_top": {"neighbours_A": {"Ta": [2.01, 2.01, 2.34, 2.34, 2.34, 2.34], "N": [2.24]}, "next_atom_beyond_those_A": 3.09, "Voronoi_volume_A3": 11.2, "Bader_charge_e": -1.72}, "top_over_its_two_ends_eV": {"r²SCAN": [4.0, 4.0]}, "top_over_the_lowest_form_eV": {"r²SCAN": 4.07}}], "lowest_route_in_any_direction": {"hops_in_a_repeat": 4, "repeat_A": 2.94, "highest_hop": 2, "migration_barrier_eV": {"r²SCAN": 4.07, "PBEsol": 3.66, "RPBE": 3.52}}}], "at_the_boundary": [{"defect": "O in place of N, with one N vacancy", "searched": {"PET-MAD": {"starts": 104, "forms": 84, "paths": 1083}, "r²SCAN": {"forms": 25, "paths": 18, "further_tops_looked_at": 44}}, "forms": [{"form": "A", "O": {"height_A": 1.53, "neighbours_A": {"Ta": [2.15, 2.18, 2.25, 2.26, 2.37]}, "next_atom_beyond_those_A": 2.81, "Voronoi_volume_A3": 11.9, "from_the_nearest_N_site_A": 0.03, "Bader_charge_e": -1.32}, "emptiest_N_site_before_it_was_emptied": {"height_A": 0.0, "neighbours_A": {"Ta": [2.11, 2.11, 2.39, 2.39, 2.4, 2.4]}, "next_atom_beyond_those_A": 2.88, "Voronoi_volume_A3": 11.7}, "nearest_atom_to_that_site_now_A": 1.97, "O_to_that_A": 4.16, "over_the_lowest_form_eV": {"r²SCAN": 0.0}}, {"form": "B", "O": {"height_A": 1.58, "neighbours_A": {"Ta": [2.11, 2.18, 2.26, 2.26, 2.28]}, "next_atom_beyond_those_A": 2.79, "Voronoi_volume_A3": 11.6, "from_the_nearest_N_site_A": 0.1, "Bader_charge_e": -1.32}, "emptiest_N_site_before_it_was_emptied": {"height_A": 0.0, "neighbours_A": {"Ta": [2.11, 2.11, 2.39, 2.39, 2.4, 2.4]}, "next_atom_beyond_those_A": 2.88, "Voronoi_volume_A3": 11.7}, "nearest_atom_to_that_site_now_A": 1.97, "O_to_that_A": 3.28, "over_the_lowest_form_eV": {"r²SCAN": 0.02}}, {"form": "C", "O": {"height_A": 1.57, "neighbours_A": {"Ta": [2.13, 2.15, 2.15, 2.19]}, "next_atom_beyond_those_A": 2.77, "Voronoi_volume_A3": 12.2, "from_the_nearest_N_site_A": 0.17, "Bader_charge_e": -1.32}, "emptiest_N_site_before_it_was_emptied": {"height_A": 1.52, "neighbours_A": {"Ta": [2.14, 2.17, 2.21, 2.23, 2.24]}, "next_atom_beyond_those_A": 2.8, "Voronoi_volume_A3": 11.6}, "nearest_atom_to_that_site_now_A": 1.9, "O_to_that_A": 3.96, "over_the_lowest_form_eV": {"r²SCAN": 0.05}}, {"form": "D", "O": {"height_A": 1.56, "neighbours_A": {"Ta": [2.13, 2.17, 2.26, 2.27, 2.28]}, "next_atom_beyond_those_A": 2.77, "Voronoi_volume_A3": 11.7, "from_the_nearest_N_site_A": 0.07, "Bader_charge_e": -1.32}, "emptiest_N_site_before_it_was_emptied": {"height_A": 0.0, "neighbours_A": {"Ta": [2.11, 2.11, 2.39, 2.39, 2.4, 2.4]}, "next_atom_beyond_those_A": 2.88, "Voronoi_volume_A3": 11.7}, "nearest_atom_to_that_site_now_A": 1.95, "O_to_that_A": 3.09, "over_the_lowest_form_eV": {"r²SCAN": 0.06}}, {"form": "E", "O": {"height_A": 1.54, "neighbours_A": {"Ta": [2.14, 2.21, 2.27, 2.27, 2.31]}, "next_atom_beyond_those_A": 2.79, "Voronoi_volume_A3": 11.9, "from_the_nearest_N_site_A": 0.03, "Bader_charge_e": -1.32}, "emptiest_N_site_before_it_was_emptied": {"height_A": 1.52, "neighbours_A": {"Ta": [2.14, 2.17, 2.21, 2.23, 2.24]}, "next_atom_beyond_those_A": 2.8, "Voronoi_volume_A3": 11.6}, "nearest_atom_to_that_site_now_A": 2.13, "O_to_that_A": 4.1, "over_the_lowest_form_eV": {"r²SCAN": 0.29}}, {"form": "F", "O": {"height_A": 1.54, "neighbours_A": {"Ta": [2.15, 2.18, 2.25, 2.26, 2.28]}, "next_atom_beyond_those_A": 2.78, "Voronoi_volume_A3": 12.3, "from_the_nearest_N_site_A": 0.02, "Bader_charge_e": -1.33}, "emptiest_N_site_before_it_was_emptied": {"height_A": 1.52, "neighbours_A": {"Ta": [2.14, 2.17, 2.21, 2.23, 2.24]}, "next_atom_beyond_those_A": 2.8, "Voronoi_volume_A3": 11.6}, "nearest_atom_to_that_site_now_A": 2.14, "O_to_that_A": 3.09, "over_the_lowest_form_eV": {"r²SCAN": 0.37}}], "main_hops": [{"hop": 1, "between_forms": ["E", "E"], "atoms_that_move_A": [["O", 4.12]], "O_at_the_top": {"height_A": 0.89, "neighbours_A": {"Ta": [1.91, 1.97]}, "next_atom_beyond_those_A": 2.31, "Voronoi_volume_A3": 11.8, "Bader_charge_e": -1.27}, "top_over_its_two_ends_eV": {"r²SCAN": [2.93, 2.93]}, "top_over_the_lowest_form_eV": {"r²SCAN": 3.22}}, {"hop": 2, "between_forms": ["F", "D"], "atoms_that_move_A": [["N", 2.97]], "N_at_the_top": {"height_A": 0.58, "neighbours_A": {"Ta": [1.9, 1.92, 1.95]}, "next_atom_beyond_those_A": 2.58, "Voronoi_volume_A3": 13.4, "Bader_charge_e": -1.58}, "top_over_its_two_ends_eV": {"r²SCAN": [3.1, 3.41]}, "top_over_the_lowest_form_eV": {"r²SCAN": 3.47}}], "lowest_route_along_[1-100]": {"hops_in_a_repeat": 7, "repeat_A": {"[1-100]": 2.54, "[11-2-6]": 3.24}, "highest_hop": 2, "migration_barrier_eV": {"r²SCAN": 3.47, "PBEsol": 3.58, "RPBE": 3.04}}, "lowest_route_along_[11-2-6]": {"hops_in_a_repeat": 7, "repeat_A": {"[1-100]": 2.54, "[11-2-6]": 3.24}, "highest_hop": 2, "migration_barrier_eV": {"r²SCAN": 3.47, "PBEsol": 3.58, "RPBE": 3.04}}}], "result": {"in the perfect crystal": {"migration_barrier_eV": {"r²SCAN": 4.07, "PBEsol": 3.66, "RPBE": 3.52}}, "along [1-100]": {"migration_barrier_eV": {"r²SCAN": 3.47, "PBEsol": 3.58, "RPBE": 3.04}}, "along [11-2-6]": {"migration_barrier_eV": {"r²SCAN": 3.47, "PBEsol": 3.58, "RPBE": 3.04}}, "segregation_energy_eV_negative_if_bound": {"r²SCAN": -2.32, "PBEsol": -2.32, "RPBE": -2.2}, "easiest_top_over_the_lowest_state_in_the_perfect_crystal_eV": {"r²SCAN": 1.16, "PBEsol": 1.26, "RPBE": 0.83}, "easiest_direction_less_the_perfect_crystal_eV": {"r²SCAN": -0.6, "PBEsol": -0.09, "RPBE": -0.48}, "agreement": "The methods agree on the sign. In r²SCAN, PBEsol and RPBE the migration barrier is lower along the boundary. They span 0.51 eV, or 85% of the largest.", "with_the_segregation_energy_counted": {"about": "That difference plus the segregation energy is the change in the activation energy of the flux that this defect carries, while it's dilute and in equilibrium with the perfect crystal. A strongly bound one soon fills its sites, and then gains less. Another defect may carry more.", "easiest_direction_less_the_perfect_crystal_eV": {"r²SCAN": -2.92, "PBEsol": -2.4, "RPBE": -2.69}, "agreement": "The methods agree on the sign. In r²SCAN, PBEsol and RPBE that flux has a lower activation energy along the boundary. They span 0.52 eV, or 18% of the largest."}, "log10_rates": {"about": "The common logarithm of (kT/h) exp(−E/kT), per second, with that migration barrier as E. The prefactor is assumed, and entropies and correlation are left out, so it may be off by a few powers of ten. It's for a defect that is already there.", "at_100_C": {"easiest direction": {"r²SCAN": -34.0, "PBEsol": -35.5, "RPBE": -28.2, "spread": 7.3}, "perfect crystal": {"r²SCAN": -42.1, "PBEsol": -36.5, "RPBE": -34.7, "spread": 7.4}}, "at_400_C": {"easiest direction": {"r²SCAN": -12.8, "PBEsol": -13.7, "RPBE": -9.6, "spread": 4.1}, "perfect crystal": {"r²SCAN": -17.3, "PBEsol": -14.3, "RPBE": -13.2, "spread": 4.1}}}}, "structures": {"of": "O in place of N, with one N vacancy, at the boundary, relaxed in r²SCAN", "cell_A": [[5.0862, 6.4738, 0.0], [-5.0862, 6.4738, 0.0], [0.0, 0.0, 29.3503]], "boundary_at_z_A": 14.68, "symbols": "Ta Ta Ta Ta Ta Ta Ta Ta N N N N N N N N N N N N Ta Ta Ta Ta Ta Ta Ta Ta Ta Ta Ta Ta Ta Ta Ta Ta Ta Ta Ta Ta Ta Ta Ta Ta Ta Ta Ta Ta Ta Ta Ta Ta Ta Ta Ta Ta Ta Ta Ta Ta Ta Ta Ta Ta Ta Ta Ta Ta Ta Ta Ta Ta Ta Ta Ta Ta Ta Ta Ta Ta Ta Ta Ta Ta Ta Ta Ta Ta Ta Ta Ta Ta Ta Ta Ta Ta Ta Ta Ta Ta N N N N N N N N N N N N N N N N N N N N N N N N N N N N N N N N N N N N N N N N N N N N N N N N N N N N N N N N N N N N N N N N N N N N N N N N N N O", "lowest_form_A": [[1.46, 3.14, 0.83], [-1.46, 3.14, 28.52], [-1.08, 6.38, 0.83], [-4.0, 6.38, 28.52], [4.0, 6.38, 0.83], [1.08, 6.38, 28.52], [1.46, 9.62, 0.83], [-1.46, 9.62, 28.52], [0.0, 4.42, 0.0], [-0.19, 1.8, 1.52], [0.19, 1.8, 27.83], [-2.54, 7.65, 0.0], [-2.73, 5.04, 1.52], [-2.36, 5.04, 27.83], [2.54, 7.65, 0.0], [2.36, 5.04, 1.52], [2.73, 5.04, 27.83], [-0.0, 10.89, 0.0], [-0.19, 8.28, 1.52], [0.19, 8.28, 27.83], [-1.04, 3.8, 2.08], [1.51, 4.49, 3.41], [-1.04, 5.15, 4.72], [-1.05, 2.58, 6.03], [1.49, 3.25, 7.34], [-1.06, 3.92, 8.65], [-1.07, 1.35, 9.96], [1.46, 2.01, 11.25], [-1.09, 2.67, 12.61], [1.46, 3.33, 13.85], [-1.44, 3.29, 15.53], [1.1, 2.65, 16.73], [-1.45, 1.97, 18.1], [1.08, 1.31, 19.38], [1.06, 3.88, 20.7], [-1.49, 3.22, 22.01], [1.05, 2.56, 23.32], [1.04, 5.13, 24.63], [-1.51, 4.47, 25.94], [1.04, 3.8, 27.27], [-3.58, 7.04, 2.08], [-1.03, 7.72, 3.41], [-3.58, 8.39, 4.72], [-3.59, 5.82, 6.03], [-1.06, 6.49, 7.34], [-3.61, 7.15, 8.65], [-3.6, 4.58, 9.96], [-1.08, 5.26, 11.26], [-3.62, 5.91, 12.6], [-1.16, 6.72, 13.88], [-3.98, 6.53, 15.5], [-1.45, 5.89, 16.74], [-4.01, 5.21, 18.09], [-1.47, 4.55, 19.39], [-1.48, 7.12, 20.7], [-4.03, 6.46, 22.01], [-1.49, 5.8, 23.32], [-1.5, 8.37, 24.63], [-4.05, 7.71, 25.94], [-1.51, 7.03, 27.27], [1.51, 7.04, 2.08], [4.05, 7.72, 3.41], [1.5, 8.39, 4.72], [1.5, 5.82, 6.03], [4.03, 6.49, 7.34], [1.48, 7.16, 8.65], [1.47, 4.59, 9.96], [4.02, 5.25, 11.26], [1.47, 5.95, 12.61], [3.99, 6.57, 13.86], [1.13, 6.61, 15.51], [3.63, 5.87, 16.75], [1.07, 5.2, 18.07], [3.61, 4.55, 19.39], [3.61, 7.12, 20.7], [1.06, 6.46, 22.01], [3.59, 5.8, 23.32], [3.59, 8.37, 24.63], [1.03, 7.71, 25.94], [3.58, 7.03, 27.27], [-1.04, 10.28, 2.08], [1.51, 10.96, 3.41], [-1.04, 11.62, 4.72], [-1.05, 9.06, 6.03], [1.49, 9.72, 7.34], [-1.06, 10.39, 8.65], [-1.07, 7.82, 9.95], [1.47, 8.49, 11.3], [-1.13, 9.18, 12.54], [1.38, 9.8, 13.94], [-1.35, 9.76, 15.42], [1.12, 9.13, 16.81], [-1.46, 8.45, 18.05], [1.07, 7.78, 19.4], [1.06, 10.36, 20.7], [-1.49, 9.7, 22.01], [1.05, 9.03, 23.32], [1.04, 11.61, 24.63], [-1.51, 10.95, 25.94], [1.04, 10.27, 27.27], [-0.19, 5.76, 2.75], [-0.2, 3.19, 4.07], [-0.2, 0.62, 5.38], [-0.2, 4.54, 6.69], [-0.21, 1.97, 8.0], [-0.22, 5.87, 9.31], [-0.23, 3.31, 10.62], [-0.24, 0.73, 11.93], [-0.01, 2.04, 14.66], [0.22, 4.63, 16.16], [0.24, 0.69, 17.42], [0.24, 3.26, 18.74], [0.22, 5.84, 20.04], [0.22, 1.94, 21.35], [0.21, 4.51, 22.66], [0.2, 0.6, 23.97], [0.2, 3.18, 25.28], [0.19, 5.75, 26.6], [-2.74, 9.0, 2.75], [-2.74, 6.43, 4.07], [-2.74, 3.86, 5.38], [-2.75, 7.77, 6.69], [-2.75, 5.2, 8.0], [-2.76, 9.12, 9.3], [-2.77, 6.53, 10.61], [-2.77, 3.96, 11.96], [-2.81, 7.94, 13.12], [-2.53, 5.28, 14.67], [-2.26, 7.86, 16.1], [-2.29, 3.95, 17.44], [-2.31, 6.5, 18.73], [-2.32, 9.08, 20.04], [-2.33, 5.17, 21.35], [-2.34, 7.75, 22.66], [-2.34, 3.84, 23.97], [-2.35, 6.42, 25.28], [-2.35, 8.99, 26.6], [2.35, 9.0, 2.75], [2.35, 6.43, 4.07], [2.35, 3.86, 5.38], [2.34, 7.77, 6.69], [2.33, 5.2, 8.0], [2.33, 9.11, 9.31], [2.32, 6.55, 10.62], [2.28, 4.0, 11.92], [2.29, 7.91, 13.21], [2.54, 5.28, 14.65], [2.8, 7.88, 16.23], [2.79, 3.92, 17.39], [2.77, 6.49, 18.74], [2.76, 9.08, 20.05], [2.76, 5.17, 21.35], [2.75, 7.75, 22.67], [2.74, 3.84, 23.97], [2.74, 6.42, 25.28], [2.74, 8.99, 26.6], [-0.19, 12.24, 2.75], [-0.2, 9.67, 4.07], [-0.2, 7.1, 5.38], [-0.2, 11.01, 6.69], [-0.21, 8.44, 7.99], [-0.22, 12.35, 9.3], [-0.21, 9.79, 10.59], [-0.25, 7.21, 11.94], [-0.24, 11.14, 13.16], [0.25, 11.1, 16.18], [0.25, 7.17, 17.43], [0.22, 9.74, 18.76], [0.22, 12.31, 20.05], [0.21, 8.41, 21.36], [0.2, 10.98, 22.66], [0.2, 7.08, 23.97], [0.2, 9.65, 25.28], [0.19, 12.23, 26.6], [-0.22, 4.67, 13.14]], "top_of_the_easiest_route_A": [[1.46, 3.14, 0.83], [-1.46, 3.14, 28.52], [-1.08, 6.38, 0.83], [-4.0, 6.38, 28.52], [4.0, 6.38, 0.83], [1.08, 6.38, 28.52], [1.46, 9.62, 0.83], [-1.46, 9.62, 28.52], [0.0, 4.42, 0.0], [-0.19, 1.8, 1.52], [0.19, 1.8, 27.83], [-2.54, 7.65, 0.0], [-2.73, 5.04, 1.52], [-2.36, 5.04, 27.83], [2.54, 7.65, 0.0], [2.36, 5.04, 1.52], [2.73, 5.04, 27.83], [0.0, 10.89, 0.0], [-0.19, 8.28, 1.52], [0.19, 8.28, 27.83], [-1.03, 3.8, 2.07], [1.52, 4.48, 3.4], [-1.03, 5.13, 4.7], [-1.03, 2.56, 6.01], [1.51, 3.23, 7.32], [-1.04, 3.89, 8.62], [-1.04, 1.31, 9.92], [1.51, 1.97, 11.24], [-1.08, 2.62, 12.52], [1.52, 3.24, 13.81], [-1.58, 3.24, 15.57], [1.09, 2.68, 16.84], [-1.5, 2.0, 18.13], [1.04, 1.33, 19.44], [1.04, 3.91, 20.73], [-1.51, 3.25, 22.03], [1.03, 2.58, 23.34], [1.03, 5.15, 24.64], [-1.52, 4.48, 25.95], [1.03, 3.8, 27.28], [-3.58, 7.04, 2.07], [-1.03, 7.71, 3.4], [-3.57, 8.37, 4.7], [-3.58, 5.8, 6.01], [-1.03, 6.46, 7.31], [-3.58, 7.13, 8.62], [-3.58, 4.56, 9.93], [-1.05, 5.23, 11.2], [-3.59, 5.89, 12.59], [-1.08, 6.54, 13.85], [-3.98, 6.54, 15.53], [-1.47, 5.93, 16.78], [-4.05, 5.24, 18.12], [-1.5, 4.59, 19.41], [-1.51, 7.15, 20.73], [-4.05, 6.48, 22.04], [-1.51, 5.82, 23.34], [-1.51, 8.38, 24.64], [-4.06, 7.72, 25.95], [-1.51, 7.04, 27.28], [1.51, 7.04, 2.07], [4.06, 7.71, 3.4], [1.51, 8.37, 4.7], [1.51, 5.8, 6.01], [4.05, 6.46, 7.31], [1.5, 7.13, 8.62], [1.51, 4.56, 9.93], [4.05, 5.21, 11.23], [1.5, 5.9, 12.56], [3.98, 6.54, 13.79], [1.1, 6.61, 15.52], [3.58, 5.92, 16.76], [1.04, 5.29, 18.12], [3.58, 4.58, 19.42], [3.58, 7.15, 20.73], [1.03, 6.48, 22.04], [3.58, 5.81, 23.34], [3.57, 8.38, 24.64], [1.03, 7.72, 25.95], [3.58, 7.04, 27.28], [-1.03, 10.27, 2.07], [1.52, 10.95, 3.4], [-1.03, 11.61, 4.7], [-1.03, 9.04, 6.01], [1.51, 9.7, 7.32], [-1.04, 10.36, 8.62], [-1.04, 7.8, 9.93], [1.49, 8.45, 11.22], [-1.03, 9.12, 12.57], [1.46, 9.76, 13.8], [-1.43, 9.78, 15.52], [1.01, 9.16, 16.79], [-1.48, 8.47, 18.13], [1.04, 7.83, 19.43], [1.04, 10.39, 20.73], [-1.51, 9.72, 22.03], [1.03, 9.05, 23.34], [1.03, 11.62, 24.65], [-1.52, 10.96, 25.95], [1.03, 10.28, 27.28], [-0.19, 5.75, 2.74], [-0.18, 3.18, 4.06], [-0.18, 0.61, 5.36], [-0.19, 4.51, 6.66], [-0.19, 1.94, 7.97], [-0.19, 5.84, 9.27], [-0.19, 3.28, 10.57], [-0.21, 0.69, 11.88], [0.28, 3.47, 15.26], [0.21, 0.73, 17.44], [0.21, 3.31, 18.77], [0.19, 5.87, 20.08], [0.19, 1.96, 21.39], [0.19, 4.53, 22.69], [0.18, 0.62, 23.99], [0.18, 3.19, 25.29], [0.19, 5.76, 26.61], [-2.73, 8.99, 2.74], [-2.73, 6.42, 4.06], [-2.73, 3.84, 5.36], [-2.73, 7.75, 6.66], [-2.73, 5.18, 7.97], [-2.73, 9.08, 9.28], [-2.74, 6.5, 10.58], [-2.75, 3.96, 11.89], [-2.73, 7.85, 13.16], [-2.55, 5.25, 14.65], [-2.34, 7.9, 16.25], [-2.35, 3.98, 17.44], [-2.35, 6.53, 18.78], [-2.35, 9.11, 20.08], [-2.35, 5.2, 21.38], [-2.36, 7.77, 22.69], [-2.36, 3.86, 23.99], [-2.36, 6.43, 25.29], [-2.36, 9.0, 26.61], [2.36, 8.99, 2.74], [2.36, 6.42, 4.06], [2.36, 3.84, 5.36], [2.36, 7.75, 6.66], [2.36, 5.18, 7.97], [2.35, 9.08, 9.27], [2.35, 6.5, 10.57], [2.34, 3.94, 11.89], [2.34, 7.87, 13.08], [2.5, 5.29, 14.7], [2.72, 7.9, 16.25], [2.73, 3.97, 17.45], [2.74, 6.54, 18.77], [2.74, 9.11, 20.08], [2.73, 5.2, 21.38], [2.73, 7.77, 22.69], [2.73, 3.86, 23.99], [2.73, 6.43, 25.29], [2.73, 9.0, 26.61], [-0.19, 12.23, 2.74], [-0.18, 9.66, 4.06], [-0.18, 7.08, 5.36], [-0.19, 10.99, 6.66], [-0.19, 8.41, 7.97], [-0.19, 12.32, 9.27], [-0.2, 9.74, 10.58], [-0.2, 7.16, 11.9], [-0.2, 11.12, 13.12], [-0.02, 8.5, 14.66], [0.19, 11.16, 16.23], [0.2, 7.23, 17.47], [0.19, 9.78, 18.78], [0.19, 12.34, 20.08], [0.19, 8.44, 21.38], [0.19, 11.0, 22.69], [0.18, 7.1, 23.99], [0.19, 9.66, 25.29], [0.19, 12.23, 26.61], [-0.21, 4.68, 13.03]]}, "run_times": ["search for forms and paths on the learned potential PET-MAD, 3 runs (175 atoms): 94 to 5,794 s each on 16 vCPUs (AMD EPYC, AMD EPYC 9755).", "r²SCAN relaxations of forms, paths and saddles in the DFT code, in which at least one calculation stopped for want of memory, 67 runs: 397 to 1,463 s each on 8 vCPUs (AMD EPYC, AMD EPYC 9755, Intel Xeon, Intel Xeon 6975P-C, Intel Xeon Platinum 8259CL, Intel Xeon Platinum 8488C).", "r²SCAN relaxations of forms, paths and saddles in the DFT code, 67 runs (175 atoms): 298 to 22,425 s each on 16 vCPUs (AMD EPYC, AMD EPYC 9755, Intel Xeon, Intel Xeon 6975P-C, Intel Xeon Platinum 8259CL, Intel Xeon Platinum 8488C).", "search for forms and paths on the learned potential PET-MAD, 23 runs (127 to 175 atoms): 2 to 3,764 s each on 8 vCPUs (AMD EPYC, AMD EPYC 9755, Intel Xeon).", "r²SCAN relaxations of forms, paths and saddles in the DFT code, 12 runs (127 to 175 atoms): 590 to 3,952 s each on 8 vCPUs (AMD EPYC, AMD EPYC 9755, Intel Xeon).", "r²SCAN relaxations of forms, paths and saddles in the DFT code, 36 runs (175 atoms): 11 to 141 s each on one H100.", "force constants on the learned potential PET-MAD, from which DFT's optimiser starts, 6 runs (175 atoms): 49 to 103 s each on 8 vCPUs (AMD EPYC 9755).", "r²SCAN single point, with a search for lower electronic states, in the DFT code, 16 runs (127 to 432 atoms): 46 to 244 s each on one H100.", "PBEsol stresses of the perfect crystal, for its lattice, in the DFT code (2 atoms): 7 s on 16 vCPUs (AMD EPYC).", "PBEsol single point, with a search for lower electronic states, in the DFT code, 6 runs (127 to 175 atoms): 30 to 39 s each on one H100.", "RPBE stresses of the perfect crystal, for its lattice, in the DFT code (2 atoms): 10 s on 16 vCPUs (AMD EPYC).", "RPBE single point, with a search for lower electronic states, in the DFT code, 6 runs (127 to 175 atoms): 24 to 58 s each on one H100.", "r²SCAN single point, with a search for lower electronic states, in the DFT code, 2 runs (128 to 176 atoms): 1,251 to 2,145 s each on 16 vCPUs (AMD EPYC, Intel Xeon).", "PBEsol single point, with a search for lower electronic states, in the DFT code, 2 runs (128 to 176 atoms): 1,256 to 1,589 s each on 16 vCPUs (Intel Xeon).", "RPBE single point, with a search for lower electronic states, in the DFT code, 2 runs (128 to 176 atoms): 928 to 1,427 s each on 16 vCPUs (AMD EPYC, Intel Xeon).", "r²SCAN relaxation (127 atoms): 221 s on 8 vCPUs (AMD EPYC).", "r²SCAN relaxation (431 atoms): 41 s on one H100."]}